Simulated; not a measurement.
{"reaction": "IrCp(CO) + SiH2Cl2 → Ir(SiH2Cl)CpCl(CO)", "what": "Oxidative addition in the gas: the metal inserts into the Si–Cl bond of SiH2Cl2.", "abbreviations": {"Cp": "cyclopentadienyl, C5H5"}, "about": "One reaction of two uncharged molecules in the gas. The first is a precursor for atomic layer or chemical vapour deposition, a fragment of one or the product of its earlier exchanges, and the other a co-reactant, etchant, by-product or radical that it may meet. Such reactions run where doses overlap, and are only analogues of those on a surface. The reaction was listed by rule, so the same pair may react faster in another way, and its molecules may never have been made. Each is taken as a monomer, though some, such as BH3 and many of Al's, dimerise. Formulas show which atoms are joined, and no multiple bonds.", "method": {"program": "PySCF 2.15.1, in Gaussian basis sets with density fitting. Elements beyond Kr have scalar-relativistic core potentials, and lighter ones no relativity.", "search": "The learned potential OrbMol-v2 searched each molecule's shapes, conformers and spins. It sought the path from random guesses with the bonds half made, and by drawing the free molecules together, and followed each saddle down on both sides. Isomers of one complex are taken to interconvert freely.", "structures": "The lowest few forms of each molecule and the lowest path's saddles were relaxed in ωB97X-D3(BJ), in def2-TZVP with def2-SVP on C and H. So were that path's intermediates, and the reactants' complex and the deepest one where the potential binds them by over 34 kJ/mol, in one whole spin. That functional also gave the harmonic vibrations (by finite differences), the dipoles, the Mayer bond orders and the Hirshfeld charges, whose free atoms are spherical, spin-restricted Hartree–Fock ones.", "energies": "Single points on those structures in def2-TZVPD, with no counterpoise correction. ωB97M-V is the main method, and each molecule has the spin that is lowest in it. Open shells are unrestricted, and so is a singlet saddle, pair's complex or molecule with a partly filled d shell, where ωB97X-D3(BJ) finds that lower. Those states were tested for stability only in that functional, from which the others start. The d⁰ molecules of Cr, Ru and Os were tested too, unless a doubt says otherwise, but are taken as open shells only where all four functionals prefer that by 8 kJ/mol or more, since exact exchange favours it. Other singlet molecules are restricted and untested. r²SCAN has no exact exchange, and usually puts barriers too low. Spin–orbit coupling is left out, but for the levels of free O, OH and halogen atoms, which are from separate first-order PBE0 runs in our DFT code.", "thermal_terms": "Ideal gases at 1 bar, of rigid rotors with unscaled harmonic vibrations, each in one conformer. The entropy of modes under about 100 cm⁻¹ is damped by Grimme's formula. All the methods share these terms.", "rates": "Transition-state theory from the free reactants over each saddle, with Eckart's tunnelling. That is in series with their meeting, as hard spheres 5 Å across, and with the products' parting, by detailed balance with such a meeting (or for a single product, with its falling apart at kT/h). They're forward rates, in the limit of high pressure, with any complex in a steady state. An error of 10 kJ/mol changes one eightfold at 300 °C. The shared entropies' error can be tenfold too, and isn't in the spread."}, "known_errors": ["Against measurements on small molecules, ωB97M-V missed three of our five marks. Its reaction enthalpies are off by 7 kJ/mol on average (8%) in 27 cases with no transition metal, which passed, and by 20 (24%) in 14 with one, which missed. Its 16 rates of abstraction are off threefold on average, which passed. Its 12 other rates are off twentyfold, and their changes between like cases by 106%, which missed. The worst are its only two of transition metals: Ti(NMe2)4 with NH3 is ten million times too slow, for no known reason, and Fe(CO)4 with H2, which changes spin, 20,000 times too fast. Its 20 activation energies are off by 7 kJ/mol (42%), which missed. In that order CCSD(T), which lacks that Ti case, is off by 6%, 16%, elevenfold, eightfold and 21%. Four more cases have no calculated rate. Nearly all the rates are of silanes and germanes, and none is of Mo, W, Ru, Rh or Ir, nor of an exchange between centres, a silylation, an addition to an oxo or a transfer of O.", "In 47 random cases with a rate, most of them small, a separate search from other random starts gave one over ten times higher in 1 (2%), by 300,000 times, and over ten times lower in 2.", "DFT refines only the potential's lowest saddle for a stage, unless that fails. "], "molecules": {"IrCp(CO)": {"spin": "triplet", "other_spins_over_it_kJ_mol": {"singlet, as one determinant that mixes spins (⟨S²⟩ is 0.56 in ωB97M-V), so the pure spin's gap can be twice this": {"ωB97M-V": 9.7, "PW6B95-D3(BJ)": 6.1, "PBE0-D3(BJ)": 8.6, "r²SCAN-D4": 11.7}}, "charges_e": ["Ir +0.03"], "dipole_D": 2.92, "symmetry_number": 1}, "SiH2Cl2": {"spin": "singlet", "reacting_bonds": ["Si–Cl 2.04 Å, order 1.18"], "charges_e": ["Si +0.35"], "dipole_D": 1.23, "symmetry_number": 2}, "Ir(SiH2Cl)CpCl(CO)": {"spin": "singlet", "reacting_bonds": ["Ir–Si 2.33 Å, order 0.86", "Ir–Cl 2.35 Å, order 0.76"], "charges_e": ["Ir +0.12"], "dipole_D": 5.7, "symmetry_number": 1}}, "the_parted_bond_in_the_product": "Si–Cl 2.94 Å, order 0.12", "reaction_enthalpy_at_298_K_kJ_mol": {"ωB97M-V": -217.2, "PW6B95-D3(BJ)": -212.6, "PBE0-D3(BJ)": -218.1, "r²SCAN-D4": -206.5, "range": "11.6 kJ/mol, 5% of their mean size", "signs": "agree"}, "of_which_zero_point_kJ_mol": 6.6, "reaction_entropy_at_298_K_J_mol_K": -186.2, "ωB97M-V_reaction_free_energy_at_1_bar_kJ_mol": {"100 °C": -147.0, "200 °C": -127.4, "300 °C": -107.9, "400 °C": -88.5}, "paths": [{"whole_spin": "singlet", "tries": 72, "path": "The lowest found. A lower one may exist.", "stages": [{"no_barrier": "On the potential the free reactants can fall together into the product with no barrier. ωB97X-D3(BJ) single points at 21 places on that approach, from +11 to -264 kJ/mol over those molecules in their lowest spins, show none over 4 kJ/mol, though one between two of them wouldn't show, and that functional and basis tend to bind more than ωB97M-V does."}]}, {"whole_spin": "triplet", "tries": 176, "path": "The lowest found. A lower one may exist.", "stages": [{"imaginary_mode_cm-1": "66i", "enthalpy_over_the_free_reactants_at_298_K_kJ_mol": {"ωB97M-V": 22.3, "PW6B95-D3(BJ)": 14.2, "PBE0-D3(BJ)": 11.9, "r²SCAN-D4": 8.3, "range": "14.0 kJ/mol, 99% of their mean size", "signs": "agree"}, "of_which_zero_point_kJ_mol": 0.8, "entropy_at_298_K_J_mol_K": -180.0, "parting": ["Si–Cl 2.77 Å, order 0.27"], "forming": ["Ir–Si 2.34 Å, order 0.85", "Ir–Cl 2.70 Å, order 0.48"], "charge_on_the_first_reactants_atoms_e": 0.37, "spin_on_them": 1.47, "structure_Å": "Ir 0.00 0.00 0.00; C 1.54 1.79 0.01; H 1.62 2.50 0.83; C 0.65 1.91 -1.12; H -0.05 2.72 -1.31; C 0.86 0.78 -1.96; H 0.32 0.56 -2.88; C 1.81 -0.08 -1.33; H 2.18 -1.02 -1.72; C 2.26 0.57 -0.12; H 2.98 0.18 0.58; C -1.27 0.26 1.37; O -2.04 0.43 2.19; Cl -2.22 0.20 -1.52; Si -0.94 -2.06 -0.58; H -2.33 -2.41 -0.25; H -0.06 -2.94 0.27; Cl -0.50 -2.66 -2.50"}], "lowest_complexes_found": [{"what": "the reactants' complex", "enthalpy_over_the_free_reactants_at_298_K_kJ_mol": {"ωB97M-V": -13.2, "PBE0-D3(BJ)": -25.1, "r²SCAN-D4": -26.5, "range": "13.3 kJ/mol, 62% of their mean size", "signs": "agree"}, "entropy_at_298_K_J_mol_K": -175.8, "parting": ["Si–Cl 2.24 Å, order 0.80"], "forming": ["Ir–Si 2.37 Å, order 0.68", "Ir–Cl 2.86 Å, order 0.25"], "other_bonds_between_the_two": ["Ir–Cl 2.86 Å, order 0.25"], "charge_on_the_first_reactants_atoms_e": 0.31, "spin_on_them": 1.43}]}], "rates": {"whole_spin": "singlet", "no_saddle": "The methods enter only by the reaction's free energy, so their agreement says nothing of the rate's error.", "°C": [100, 200, 300, 400], "log10_rate_constant_cm3_per_molecule_and_s": {"hard spheres": [-9.6, -9.5, -9.5, -9.5]}, "ωB97M-V_log10_chance_per_collision": [0.0, 0.0, 0.0, 0.0], "ωB97M-V_limited_at_300_°C_by": "the reactants' meeting, so this is only a ceiling, and the need to line up can make the real rate far lower"}, "doubts": ["A single product has to lose its energy in collisions, so at a reactor's low pressure the rate can be far lower, or the product may fall apart in another way.", "An open 5d shell has strong spin–orbit coupling, which is left out, and can move these energies by tens of kJ/mol.", "Some of these results are doubtful; see the notes after them."], "notes_on_the_results": {"doubts": ["A complex didn't converge in PW6B95-D3(BJ).", "DFT didn't confirm the potential's lowest saddle for a stage of the triplet path, so the one given is from its next, which was up to 39 kJ/mol higher.", "The rate is the singlet path's, which the reactants in their lowest spins can reach only by a change of spin. That crossing wasn't calculated, and can make it far slower.", "The triplet path, which the reactants enter with no crossing, gives a log10 rate constant of -17.7 at 300 °C in ωB97M-V, which is what would remain if they never crossed on the way in."]}, "run_times": ["search over shapes, conformers and spins, with the learned potential OrbMol-v2, 3 runs (5 to 18 atoms): 13 to 103 s each on 4 vCPUs (Intel Xeon).", "ωB97X-D3(BJ) relaxations and vibrations, and single points in four functionals, in PySCF (13 atoms): 1,896 s on 8 vCPUs (AMD EPYC).", "ωB97X-D3(BJ) relaxations and vibrations, and single points in four functionals, in PySCF (5 atoms): 66 s on 4 vCPUs (AMD EPYC).", "ωB97X-D3(BJ) relaxations and vibrations, and single points in four functionals, in PySCF (18 atoms): 1,435 s on 16 vCPUs (AMD EPYC).", "search for a reaction's path, with the learned potential OrbMol-v2, 3 runs (18 atoms): 392 to 907 s each on 16 vCPUs (AMD EPYC).", "ωB97X-D3(BJ) single points along a path, in PySCF (18 atoms): 998 s on 16 vCPUs (Intel Xeon).", "ωB97X-D3(BJ) saddle search and vibrations, and single points in four functionals, in PySCF (18 atoms): 6,321 s on 16 vCPUs (Intel Xeon).", "ωB97X-D3(BJ) relaxation of a complex, its vibrations, and single points in four functionals, in PySCF (18 atoms): 7,007 s on 16 vCPUs (AMD EPYC)."]}